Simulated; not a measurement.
{"material": "R-3c Al₂O₃(0001) on Fm-3m GeTe(111)", "family": "junctions of semiconductors and insulators", "design": {"substrate": "GeTe Fm-3m", "film": "Al2O3", "fit": 1}, "method": "One abrupt interface between two stoichiometric slabs in vacuum, at 0 K, with the film strained to the substrate. Indices are on the axes of each space group's standard setting. Each crystal was relaxed beforehand in r²SCAN+rVV10 in VASP. The learned potential PET-MAD ranked its faces and endings, and with D3 chose the arrangement, and but for magnetic metals and some other magnets set the film's thinning and inner displacements and each slab's far face, which DFT holds as they are. r²SCAN+rVV10 in our DFT code (PAW, 480 eV, dipole correction) relaxed up to 6 Å on each side of the interface, and the same atoms of each slab alone, for up to three pairs of endings. The values are those of the pair with the highest work of separation less the cost of its two cuts, which is the potential's less what the bare slabs gain in DFT. Band edges are those of the unstrained bulk crystals in HSE06, plus any spin–orbit shift from r²SCAN in VASP, lined up by the atoms' potentials in each slab's middle, and followed to the interface along any field there.", "check_against_measurements": {"summary": "The valence offsets were compared with published measurements on 103 pairs, whatever face was measured, and the conduction offsets on 40, many of them derived from measured gaps. They were 0.91 and 0.93 eV off (root mean square). Half of the valence offsets were within 0.38 eV, but 19 missed by over 1 eV, and the worst by 3.9 eV. Sorted afterwards, those with a face that is said to be made neutral by a partly filled plane, or with a warning of a field, did no better than predicting no change, and those with a gap of over 6 eV were about 1.2 eV off. The work and the dipole are unchecked. About a fifth of the library was added after this comparison: most of its magnets, ordered alloys and semimetals, every crystal of over 24 atoms, and those with Pr, Nd or a noble gas.", "properties": {"valence offset": {"bar": "missed, with a mean error in a change of 0.92 eV, against a bar of 0.35 and 1.76 for predicting no change", "least_change_taken_as_resolved": "0.95 eV"}, "conduction offset": {"bar": "missed, with a mean error in a change of 0.70 eV, against a bar of 0.35 and 1.42 for predicting no change", "least_change_taken_as_resolved": "0.95 eV"}}}, "known_limit": "Our DFT code often warns that a k-mesh, which is shifted off Γ, lacks the crystal's symmetry. For 107 bulk crystals with that warning, the HSE06 gaps were within 0.1 eV of VASP's. Its effect on the slabs is untested.", "warnings": ["Spin–orbit coupling may close or invert GeTe's gap, which these edges don't allow for, so they may be out by a few tenths of an eV.", "Nothing tests how far the two crystals would react in time, or whether this interface could be grown. Other faces, endings or oxygen contents can give very different values."], "caution": "Some of these results are doubtful; see the notes after them.", "substrate": {"formula": "GeTe", "space_group": "Fm-3m", "lattice_lengths_A": [5.945, 5.945, 5.945], "face": "(111)", "cells_in_the_ending": 2, "outer_planes_before_relaxing": "Ge, Te₂ at 1.7 Å", "on_the_relaxed_bare_face": "each element's outermost atom lies at a depth of 0.0 Å for Ge and 1.3 Å for Te", "hse06_gap_eV": 0.28, "r2scan_rvv10_gap_without_spin_orbit_coupling_eV": 0.12, "spin_orbit_coupling_included": true, "bare_ionisation_energy_eV": 4.43, "bare_electron_affinity_eV": 4.15}, "film": {"formula": "Al2O3", "space_group": "R-3c", "lattice_lengths_A": [4.749, 4.749, 12.952], "face": "(0001)", "cells_in_the_ending": 1, "outer_planes_before_relaxing": "Al, O₃ at 0.8 Å, Al at 1.7 Å, Al at 2.2 Å", "on_the_relaxed_bare_face": "each element's outermost atom lies at a depth of 0.0 Å for Al and 0.1 Å for O", "note": "The lattice lengths are the unstrained crystal's, and the bare levels the strained film's.", "hse06_gap_eV": 8.2, "r2scan_rvv10_gap_without_spin_orbit_coupling_eV": 7.18, "spin_orbit_coupling_included": false, "bare_ionisation_energy_eV": 8.03, "bare_electron_affinity_eV": -0.16}, "fit": "3 cells of Al₂O₃(0001) on 4 of GeTe(111), with [1-100] along [01-1], in 61.2 Å² and 176 atoms; the film is strained by +2.2% and +2.2% in the plane and −0.9% along its normal", "values": {"valence_offset_eV": -3.64, "conduction_offset_eV": 4.27, "work_of_separation_J_per_m2": 0.57, "shortest_distance_across_A": 2.05, "interface_dipole_eV": -0.04, "alignment": "straddling (type I), with the lower conduction edge in GeTe and the higher valence edge in GeTe"}, "standard_errors": {}, "definitions": {"valence_offset_eV": "The film's valence edge less the substrate's.", "conduction_offset_eV": "The film's conduction edge less the substrate's.", "work_of_separation_J_per_m2": "The energy to part the interface into two relaxed slabs, with the film still strained.", "shortest_distance_across_A": "The shortest distance between an atom of the substrate and one of the film.", "interface_dipole_eV": "How far joining raises the film's levels against the substrate's, from where a common vacuum level puts them."}, "search": ["the learned potential PET-MAD, with D3's dispersion, relaxed 32 placings, and has a work of separation of 0.58 J/m² for this one", "GeTe(111) is made neutral by a partly filled outer plane, and ends, before relaxing and in 2 cells of its face, in Ge, Te₂ at 1.7 Å", "Al₂O₃ ends, before relaxing and in one cell of its face, in Al, O₃ at 0.8 Å, Al at 1.7 Å, Al at 2.2 Å"], "other_endings": [], "bonding": "shortest distance across 2.05 Å (O–Ge, the film's atom first); contacts within 1.17 times their covalent radii and 0.7 Å of both atoms' shortest: O–Ge 4.9 per nm² at 2.05–2.09 Å, Al–Ge 1.6 per nm² at 2.46 Å, Al–Te 3.3 per nm² at 2.78–2.90 Å", "structure": {"cell_A": [[4.204, 7.281, 0.0], [-8.407, 0.0, 0.0], [0.0, 0.0, 56.0]], "symbols": "Ge Te Te Ge Ge Te Te Ge Ge Te Te Ge Ge Te Te Ge Ge Te Te Ge Ge Te Te Ge Ge Te Te Ge Ge Te Te Ge Ge Te Te Ge Ge Te Te Ge Ge Te Te Ge Ge Te Te Ge Ge Te Te Ge Ge Te Te Ge Al O O O Al Al O O O Al Al O O O Al Al O O O Al Al O O O Al Al O O O Al Al O O O Al Al O O O Al Al O O O Al Al O O O Al Al O O O Al Al O O O Al Al O O O Al Al O O O Al Al O O O Al Al O O O Al Al O O O Al Al O O O Al Al O O O Al Al O O O Al Al O O O Al Al O O O Al Al O O O Al Al O O O Al", "substrate_atoms": 56, "positions_from_the_learned_potential_A": [[-2.09, 6.06, 7.51], [-4.19, 4.82, 8.88], [-2.1, 1.15, 8.9], [0.01, 0.04, 10.44], [-2.1, 3.71, 10.95], [-2.1, 6.01, 12.5], [-4.2, 2.41, 12.42], [-2.1, 1.21, 14.19], [-0.0, 4.85, 14.19], [-4.2, 7.28, 15.9], [-2.1, 3.64, 15.9], [-4.2, 2.43, 17.62], [-2.1, 6.07, 17.62], [-2.1, 1.21, 19.33], [-0.0, 4.85, 19.33], [-2.1, 3.64, 21.05], [4.2, 7.28, 21.05], [-4.2, 2.43, 22.77], [-2.1, 6.07, 22.77], [-4.2, 4.85, 24.48], [-2.1, 1.21, 24.48], [-2.16, 3.64, 26.2], [-8.37, 0.05, 26.36], [-2.23, 6.06, 28.0], [-4.05, 2.47, 27.98], [-4.19, 4.86, 29.54], [-2.11, 1.25, 29.67], [-2.15, 3.67, 30.75], [2.12, 6.06, 7.51], [0.01, 4.82, 8.88], [-6.3, 1.15, 8.9], [-4.2, 0.04, 10.44], [2.11, 3.71, 10.95], [2.1, 6.01, 12.5], [0.0, 2.41, 12.42], [-6.31, 1.21, 14.19], [-4.2, 4.85, 14.19], [0.0, 7.28, 15.9], [-6.31, 3.64, 15.9], [0.0, 2.43, 17.62], [2.1, 6.07, 17.62], [-6.31, 1.21, 19.33], [-4.2, 4.85, 19.33], [2.1, 3.64, 21.05], [-0.0, 7.28, 21.05], [0.0, 2.43, 22.77], [2.1, 6.07, 22.77], [0.0, 4.85, 24.48], [-6.31, 1.21, 24.48], [2.1, 3.71, 26.14], [0.05, 7.26, 26.14], [2.04, 6.03, 27.64], [0.14, 2.19, 28.41], [0.17, 4.93, 30.21], [-6.54, 0.9, 30.14], [-5.99, 3.31, 31.83], [-3.17, 3.26, 48.49], [-4.62, 4.14, 48.34], [-3.21, 1.56, 48.34], [-5.88, 1.64, 48.34], [-5.97, 3.26, 47.5], [-0.37, 3.26, 47.22], [2.43, 4.76, 46.23], [1.14, 2.49, 46.23], [-4.66, 2.51, 46.23], [-3.17, 3.25, 45.36], [-5.97, 3.25, 44.89], [-3.17, 1.77, 44.06], [-1.89, 4.0, 44.06], [-4.45, 4.0, 44.07], [-4.57, 0.83, 43.25], [-3.17, 3.26, 42.74], [-4.57, 2.31, 41.93], [-1.65, 2.52, 41.93], [0.92, 2.51, 41.93], [-5.97, 3.25, 41.11], [-4.57, 5.68, 40.6], [-5.97, 1.77, 39.79], [-4.69, 4.0, 39.79], [1.15, 4.0, 39.79], [-3.17, 3.26, 38.97], [-5.97, 3.26, 38.47], [-3.17, 4.74, 37.65], [-4.45, 2.52, 37.65], [-1.89, 2.51, 37.65], [-4.57, 0.82, 36.83], [-3.16, 3.25, 36.33], [-4.6, 4.19, 35.51], [-3.29, 1.59, 35.46], [-5.86, 1.6, 35.5], [-5.96, 3.26, 34.71], [-4.58, 5.71, 34.22], [2.39, 4.79, 33.31], [1.15, 2.5, 33.26], [-4.66, 2.53, 33.3], [-3.05, 3.3, 32.99], [-7.37, 0.83, 48.49], [-0.42, 1.71, 48.34], [-3.21, 6.41, 48.34], [2.53, 6.5, 48.34], [-1.77, 0.83, 47.5], [-4.57, 0.83, 47.22], [-1.78, 2.34, 46.23], [-3.07, 0.07, 46.23], [-0.46, 0.08, 46.23], [-7.37, 0.83, 45.36], [-1.77, 0.83, 44.89], [-3.17, 6.63, 44.06], [-6.09, 1.57, 44.06], [-0.25, 1.57, 44.07], [-4.57, 5.68, 43.25], [-7.37, 0.83, 42.74], [3.84, 7.16, 41.93], [-5.85, 0.09, 41.93], [-3.29, 0.09, 41.93], [-1.77, 0.83, 41.11], [-0.37, 3.25, 40.6], [2.44, 6.63, 39.79], [-0.48, 1.57, 39.79], [-3.05, 1.57, 39.79], [-7.37, 0.83, 38.97], [-1.77, 0.83, 38.47], [1.04, 2.31, 37.65], [-0.25, 0.09, 37.65], [-6.09, 0.09, 37.65], [-4.56, 5.69, 36.84], [-7.38, 0.82, 36.33], [-0.33, 1.76, 35.48], [-3.29, 6.42, 35.53], [2.53, 6.42, 35.46], [-1.76, 0.81, 34.46], [-0.36, 3.24, 34.26], [-1.69, 2.35, 33.44], [-3.16, 0.1, 33.33], [-0.44, 0.01, 33.34], [-7.37, 0.73, 32.79], [1.04, 5.68, 48.49], [-0.42, 6.57, 48.34], [0.99, 3.98, 48.34], [-1.68, 4.07, 48.34], [-1.77, 5.68, 47.5], [-4.57, 5.68, 47.22], [-1.78, 7.19, 46.23], [-3.07, 4.92, 46.23], [-0.46, 4.94, 46.23], [1.04, 5.68, 45.36], [-1.77, 5.68, 44.89], [1.04, 4.2, 44.06], [2.32, 6.42, 44.06], [-0.25, 6.42, 44.07], [-0.37, 3.26, 43.25], [1.03, 5.68, 42.74], [-0.37, 4.74, 41.93], [2.55, 4.94, 41.93], [-3.29, 4.94, 41.93], [-1.77, 5.68, 41.11], [-4.57, 0.83, 40.6], [-1.77, 4.2, 39.79], [-0.48, 6.42, 39.79], [-3.05, 6.42, 39.79], [1.03, 5.68, 38.97], [-1.77, 5.68, 38.47], [1.04, 7.16, 37.65], [-0.25, 4.94, 37.65], [2.32, 4.94, 37.65], [-0.37, 3.25, 36.84], [1.02, 5.7, 36.33], [-0.38, 6.63, 35.52], [0.95, 3.98, 35.51], [-1.65, 4.0, 35.54], [-1.79, 5.69, 34.54], [-4.58, 0.82, 34.21], [-1.74, 7.24, 33.41], [-3.16, 4.96, 33.45], [-0.47, 4.86, 33.47], [0.89, 5.73, 32.86]], "relaxed_positions_A": [[-2.09, 6.06, 7.51], [-4.19, 4.82, 8.88], [-2.1, 1.15, 8.9], [0.01, 0.04, 10.44], [-2.1, 3.71, 10.95], [-2.1, 6.01, 12.5], [-4.2, 2.41, 12.42], [-2.1, 1.21, 14.19], [0.0, 4.85, 14.19], [-4.2, 7.28, 15.9], [-2.1, 3.64, 15.9], [-4.2, 2.43, 17.62], [-2.1, 6.07, 17.62], [-2.1, 1.21, 19.33], [0.0, 4.85, 19.33], [-2.1, 3.64, 21.05], [4.2, 7.28, 21.05], [-4.2, 2.43, 22.77], [-2.1, 6.07, 22.77], [-4.2, 4.85, 24.48], [-2.1, 1.21, 24.48], [-2.14, 3.65, 26.21], [-8.37, 0.04, 26.29], [-2.24, 6.07, 27.97], [-4.05, 2.49, 27.91], [-4.24, 4.86, 29.48], [-2.13, 1.22, 29.62], [-2.18, 3.67, 30.67], [2.12, 6.06, 7.51], [0.01, 4.82, 8.88], [-6.3, 1.15, 8.9], [-4.2, 0.04, 10.44], [2.11, 3.71, 10.95], [2.1, 6.01, 12.5], [0.0, 2.41, 12.42], [-6.31, 1.21, 14.19], [-4.2, 4.85, 14.19], [0.0, 7.28, 15.9], [-6.31, 3.64, 15.9], [0.0, 2.43, 17.62], [2.1, 6.07, 17.62], [-6.31, 1.21, 19.33], [-4.2, 4.85, 19.33], [2.1, 3.64, 21.05], [0.0, 7.28, 21.05], [0.0, 2.43, 22.77], [2.1, 6.07, 22.77], [0.0, 4.85, 24.48], [-6.31, 1.21, 24.48], [2.09, 3.67, 26.16], [0.0, 7.26, 26.15], [2.08, 6.06, 27.61], [0.16, 2.19, 28.41], [0.14, 4.92, 30.12], [-6.54, 0.87, 30.11], [-5.98, 3.28, 31.84], [-3.17, 3.24, 48.46], [-4.62, 4.13, 48.31], [-3.21, 1.54, 48.31], [-5.88, 1.63, 48.31], [-5.98, 3.24, 47.47], [-0.37, 3.24, 47.19], [2.42, 4.75, 46.2], [1.13, 2.48, 46.2], [-4.67, 2.49, 46.2], [-3.17, 3.24, 45.33], [-5.98, 3.24, 44.86], [-3.17, 1.76, 44.04], [-1.89, 3.98, 44.04], [-4.46, 3.98, 44.04], [-4.57, 0.81, 43.22], [-3.17, 3.24, 42.72], [-4.57, 2.3, 41.9], [-1.66, 2.5, 41.9], [0.91, 2.5, 41.9], [-5.98, 3.24, 41.08], [-4.57, 5.67, 40.58], [-5.97, 1.76, 39.76], [-4.69, 3.98, 39.76], [1.15, 3.98, 39.76], [-3.17, 3.24, 38.94], [-5.98, 3.24, 38.44], [-3.17, 4.72, 37.62], [-4.46, 2.5, 37.62], [-1.89, 2.5, 37.62], [-4.57, 0.81, 36.8], [-3.16, 3.24, 36.31], [-4.6, 4.17, 35.49], [-3.3, 1.57, 35.43], [-5.86, 1.58, 35.48], [-5.97, 3.24, 34.69], [-4.59, 5.69, 34.2], [2.38, 4.77, 33.28], [1.15, 2.48, 33.24], [-4.66, 2.52, 33.28], [-3.05, 3.28, 32.94], [-7.38, 0.82, 48.46], [-0.42, 1.7, 48.31], [-3.21, 6.4, 48.31], [2.52, 6.48, 48.31], [-1.77, 0.81, 47.47], [-4.57, 0.81, 47.19], [-1.78, 2.32, 46.2], [-3.07, 0.05, 46.2], [-0.46, 0.07, 46.2], [-7.38, 0.81, 45.33], [-1.77, 0.81, 44.86], [-3.17, 6.61, 44.04], [-6.09, 1.56, 44.04], [-0.25, 1.55, 44.04], [-4.57, 5.67, 43.22], [-7.38, 0.81, 42.72], [3.83, 7.15, 41.9], [-5.86, 0.07, 41.9], [-3.29, 0.07, 41.9], [-1.77, 0.81, 41.08], [-0.37, 3.24, 40.58], [2.43, 6.61, 39.76], [-0.49, 1.56, 39.76], [-3.06, 1.55, 39.76], [-7.38, 0.81, 38.94], [-1.77, 0.81, 38.44], [1.03, 2.3, 37.62], [-0.25, 0.07, 37.62], [-6.09, 0.07, 37.62], [-4.57, 5.67, 36.81], [-7.38, 0.8, 36.3], [-0.34, 1.74, 35.45], [-3.29, 6.41, 35.5], [2.52, 6.41, 35.43], [-1.77, 0.8, 34.43], [-0.37, 3.23, 34.23], [-1.69, 2.34, 33.41], [-3.16, 0.08, 33.31], [-0.45, -0.01, 33.32], [-7.38, 0.71, 32.76], [1.03, 5.67, 48.46], [-0.42, 6.55, 48.31], [0.99, 3.97, 48.31], [-1.68, 4.06, 48.31], [-1.77, 5.67, 47.47], [-4.57, 5.67, 47.19], [-1.78, 7.17, 46.2], [-3.07, 4.91, 46.2], [-0.46, 4.92, 46.2], [1.03, 5.67, 45.33], [-1.77, 5.67, 44.86], [1.03, 4.19, 44.04], [2.31, 6.41, 44.04], [-0.25, 6.41, 44.04], [-0.37, 3.24, 43.22], [1.03, 5.67, 42.72], [-0.37, 4.72, 41.9], [2.55, 4.93, 41.9], [-3.29, 4.92, 41.9], [-1.77, 5.67, 41.08], [-4.57, 0.81, 40.58], [-1.77, 4.19, 39.76], [-0.49, 6.41, 39.76], [-3.06, 6.41, 39.76], [1.03, 5.67, 38.94], [-1.77, 5.67, 38.44], [1.03, 7.15, 37.62], [-0.25, 4.93, 37.62], [2.31, 4.92, 37.62], [-0.38, 3.24, 36.82], [1.02, 5.68, 36.3], [-0.38, 6.61, 35.49], [0.94, 3.97, 35.48], [-1.66, 3.99, 35.51], [-1.79, 5.67, 34.51], [-4.58, 0.8, 34.19], [-1.74, 7.22, 33.38], [-3.16, 4.94, 33.42], [-0.48, 4.84, 33.42], [0.89, 5.71, 32.81]], "largest_force_eV_per_A": 0.079}, "notes_on_the_results": {"warnings": ["GeTe's bare levels, and so the dipole, are those of its partly filled plane, and may be far from a real surface's. So may the line-up, where the crystals hardly bond."]}, "run_times": ["structure search with the learned potential PET-MAD and D3 (176 atoms): 830 s on 16 vCPUs (AMD EPYC).", "r²SCAN+rVV10 potentials and edges of a bulk crystal in our DFT code, 2 runs (2 to 10 atoms): 3 to 8 s each on 16 vCPUs (AMD EPYC).", "HSE06 band edges of a bulk crystal in our DFT code, 2 runs (2 to 10 atoms): 5 to 20 s each on 16 vCPUs (AMD EPYC, Intel Xeon).", "r²SCAN+rVV10 relaxation of a slab in our DFT code, 3 runs (56 to 176 atoms): 63 to 353 s each on 16 vCPUs (AMD EPYC).", "r²SCAN+rVV10 single point of a slab in our DFT code, 3 runs (56 to 176 atoms): 82 to 321 s each on 16 vCPUs (AMD EPYC, Intel Xeon)."]}